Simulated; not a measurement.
{"series": "Thermal ALD from Co(CH2CHCH2)(CO)3 and SiH2Cl2", "what_changes": "the film or its face", "about": "These values are gathered from the members' own records, and the series may have further members that aren't given here. A pair of members is compared in the methods that have both. The methods disagree on it if two put it in opposite orders, each by more than any stated margin, and it's otherwise too close to tell if one is within that margin. Signs are counted likewise. A percentage is null where the mean size is within the margin. Agreement between methods doesn't show that they're right.", "quantities": [{"quantity": "the lowest temperature at which the precursor by itself goes on depositing its metal, or a carbide, nitride, oxide or phosphide of it, in K", "methods_and_checks": ["Our own mean-field simulations of thermal ALD on one face of the film, every 25 °C from 50 to 650 °C, with rate constants from plane-wave DFT: rev-vdW-DF2's structures and vibrations, and each functional's single points. Doses are 10 Pa of the precursor for 2 s and 100 Pa of each co-reactant for 10 s. optB88-vdW is close kin to rev-vdW-DF2, and RPBE has no dispersion, which can give a molecule a false barrier to landing. The model has only the film's own surface and buries free carbon only where a quantity says so, so it can miss the decomposition that ends a real window. It assumes that by-products never return, so that an uphill cycle can run, that a dose of Si or B limits itself, and that just one layer of a compound film can react in a cycle, and mixes freely. It also assumes that H and a co-reactant's own species don't crowd the precursor's, though in DFT's layers they do. Many windows rest on that, so a note gives rev-vdW-DF2's value with shared crowding where it differs. Each cycle has its own list of steps, whose choice can change a carbon-bearing precursor's growth hundreds of times, and decide whether there is any. A full layer can jam, since a step's products need their whole size in it, which can give a false lack of growth. Growth can be very sensitive to those sizes: making one residue 7% smaller cut one cycle's a hundredfold, and giving fragments that differ only in H their own sizes, in place of one, moved some onsets by over 200 K, in several functionals alike. Growth counts as the film's where it's near its composition, the precursor doesn't go on depositing with its residues, and no one foreign solid stays favoured, with over one atom a nm² of its foreign elements on the face, through all the doses (in unlimited growth, the precursor's) of the last cycle, or of most of the last ones where they swing. One usually is after some dose, so a real film may be impure. Growth doesn't count as self-limited where a longer dose of the precursor, or of a co-reactant with Al or Zn, was found to raise the deposit steeply, to several layers. All four functionals put every checked deposition from a halide, a carbonyl or RuO4 too far uphill, by about half of its enthalpy's mean size, so a lack of growth, or etching, may be false even where they agree. This model missed our pass mark against published processes (70% of each outcome right, and temperatures within 50 K, better than guessing their median and 75% in order). So did an earlier version, whose cases guided its changes. It ran at its own doses, on flat faces, and is fitted to no case, but wasn't built blind to any. Growth counted, self-limited or not, at any temperature that the paper tried, unless one foreign solid stayed favoured. The figures are rev-vdW-DF2's. Its new cases are too few for a pass. Of 6 processes that grew the metal, it grew it in 3, but all of those are just old cases with one more dose. In 6 that grew an oxide or a nitride, it grew no metal, but nothing else either. For 7 precursors, its temperatures of decomposition were a mean 219 K from the published ones (42% of the absolute temperature; +162 K with its sign), or 120 K (23%; +40 K) if their carbon can become graphite, against 85 K for guessing their median. Many of the published ones are only upper bounds, and one is disputed. On the old cases, which are no test of the changes, it grew the metal in 19 of the 24 that did (RPBE in 4, and rev-vdW-DF2 in 2 if every adsorbate crowds every other), and wrongly in 3 of the 11 that didn't. It was off by 78 K (16%; +58 K) in 18 lowest reported temperatures of growth, against 47 K for guessing, and by 267 K (50%; +255 K) in 8 of decomposition, or 126 K (24%; +37 K) with graphite, against 86 K. Temperatures outside 50 to 650 °C count as those ends, and without graphite 9 of the 15 precursors didn't decompose below 650 °C. Most of the processes that grew the metal burn the ligands of Ru, Rh or Ir, and none confirms the model's growth from a chloride, or of a silicide or an aluminide. The model also missed our pass mark on published processes for Co, Cu, Ni, Pt, W and four nitrides, with no silicide or aluminide among them. They were listed beforehand, but the model was then changed after runs on closely related cycles, and a few weren't calculated. In rev-vdW-DF2 it grew the metal in 13 of 15 that did (7 if every adsorbate crowds every other, and 4 in RPBE), though two of those were only a Cu precursor's own decomposition. The count stayed at 13 until more of nitrogen's steps were added, which made it 14, but that came after these results had been seen, so the gain is no test. It grew the metal in just 2 of 12 more that had been set aside as poorer tests. It grew a conducting nitride in 2 of 10 that did, and only from 450 °C. Of 28 that gave an oxide, another nitride or nothing, it wrongly grew the conductor in 11 (4 with that crowding), and nothing in 14. With O₂ or O₃ as the only co-reactant, all 12 processes of Co, Cu, Ni and W really gave oxides, but it gave the metal in 7. It was off by a mean 122 K (23% of the absolute temperature; +89 K with its sign) in 11 lowest reported temperatures of growth, most of all on the nitrides, against 79 K for guessing their median. In 11 temperatures of decomposition, many only bounds and none on Cu or Ni, it was off by 264 K (51%; +264 K), or 135 K (26%; +84 K) with graphite, against 66 K. Those figures count as 650 °C the 2 that didn't grow below that, and the 7 that didn't decompose (1 with graphite)."], "members": [{"member": "CoSi(100)", "note": "With shared crowding, 448 K. Any metal from the precursor by itself grows at this compound face's rates, though it would soon cover the face, so such growth may be false. The precursor's carbon has no sink in the model's main runs, so any that stays shuts the face, and limits the growth by assumption. A lack of deposition by the precursor alone, or a window's upper end, is therefore no sign that it's stable. In the other limit, if its carbon can also become graphite with no barrier, which may be too easy, the precursor alone first goes on depositing at 200 °C in rev-vdW-DF2. Only bare C atoms and chains become graphite, so any other fragments can jam the face, and delay that by over 100 K.", "rev-vdW-DF2": 548.0, "r²SCAN+rVV10": 673.0, "optB88-vdW": 473.0, "RPBE": 548.0}, {"member": "CoSi₂(110)", "note": "No temperature can be given in rev-vdW-DF2, r²SCAN+rVV10, optB88-vdW and RPBE. With shared crowding, 773 K. The precursor's carbon has no sink in the model's main runs, so any that stays shuts the face, and limits the growth by assumption. A lack of deposition by the precursor alone, or a window's upper end, is therefore no sign that it's stable. In the other limit, if its carbon can also become graphite with no barrier, which may be too easy, the precursor alone first goes on depositing at 475 °C in rev-vdW-DF2. Only bare C atoms and chains become graphite, so any other fragments can jam the face, and delay that by over 100 K."}, {"member": "CoSi₂(111)", "note": "No temperature can be given in RPBE. With shared crowding, 548 K. Any metal from the precursor by itself grows at this compound face's rates, though it would soon cover the face, so such growth may be false. The precursor's carbon has no sink in the model's main runs, so any that stays shuts the face, and limits the growth by assumption. A lack of deposition by the precursor alone, or a window's upper end, is therefore no sign that it's stable. In the other limit, if its carbon can also become graphite with no barrier, which may be too easy, the precursor alone first goes on depositing at 250 °C in rev-vdW-DF2. Only bare C atoms and chains become graphite, so any other fragments can jam the face, and delay that by over 100 K.", "rev-vdW-DF2": 523.0, "optB88-vdW": 573.0}]}, {"quantity": "the lowest temperature at which one dose of the precursor by itself leaves a C atom a nm² in broken ligands, in K", "methods_and_checks": ["Our own mean-field simulations of thermal ALD on one face of the film, every 25 °C from 50 to 650 °C, with rate constants from plane-wave DFT: rev-vdW-DF2's structures and vibrations, and each functional's single points. Doses are 10 Pa of the precursor for 2 s and 100 Pa of each co-reactant for 10 s. optB88-vdW is close kin to rev-vdW-DF2, and RPBE has no dispersion, which can give a molecule a false barrier to landing. The model has only the film's own surface and buries free carbon only where a quantity says so, so it can miss the decomposition that ends a real window. It assumes that by-products never return, so that an uphill cycle can run, that a dose of Si or B limits itself, and that just one layer of a compound film can react in a cycle, and mixes freely. It also assumes that H and a co-reactant's own species don't crowd the precursor's, though in DFT's layers they do. Many windows rest on that, so a note gives rev-vdW-DF2's value with shared crowding where it differs. Each cycle has its own list of steps, whose choice can change a carbon-bearing precursor's growth hundreds of times, and decide whether there is any. A full layer can jam, since a step's products need their whole size in it, which can give a false lack of growth. Growth can be very sensitive to those sizes: making one residue 7% smaller cut one cycle's a hundredfold, and giving fragments that differ only in H their own sizes, in place of one, moved some onsets by over 200 K, in several functionals alike. Growth counts as the film's where it's near its composition, the precursor doesn't go on depositing with its residues, and no one foreign solid stays favoured, with over one atom a nm² of its foreign elements on the face, through all the doses (in unlimited growth, the precursor's) of the last cycle, or of most of the last ones where they swing. One usually is after some dose, so a real film may be impure. Growth doesn't count as self-limited where a longer dose of the precursor, or of a co-reactant with Al or Zn, was found to raise the deposit steeply, to several layers. All four functionals put every checked deposition from a halide, a carbonyl or RuO4 too far uphill, by about half of its enthalpy's mean size, so a lack of growth, or etching, may be false even where they agree. This model missed our pass mark against published processes (70% of each outcome right, and temperatures within 50 K, better than guessing their median and 75% in order). So did an earlier version, whose cases guided its changes. It ran at its own doses, on flat faces, and is fitted to no case, but wasn't built blind to any. Growth counted, self-limited or not, at any temperature that the paper tried, unless one foreign solid stayed favoured. The figures are rev-vdW-DF2's. Its new cases are too few for a pass. Of 6 processes that grew the metal, it grew it in 3, but all of those are just old cases with one more dose. In 6 that grew an oxide or a nitride, it grew no metal, but nothing else either. For 7 precursors, its temperatures of decomposition were a mean 219 K from the published ones (42% of the absolute temperature; +162 K with its sign), or 120 K (23%; +40 K) if their carbon can become graphite, against 85 K for guessing their median. Many of the published ones are only upper bounds, and one is disputed. On the old cases, which are no test of the changes, it grew the metal in 19 of the 24 that did (RPBE in 4, and rev-vdW-DF2 in 2 if every adsorbate crowds every other), and wrongly in 3 of the 11 that didn't. It was off by 78 K (16%; +58 K) in 18 lowest reported temperatures of growth, against 47 K for guessing, and by 267 K (50%; +255 K) in 8 of decomposition, or 126 K (24%; +37 K) with graphite, against 86 K. Temperatures outside 50 to 650 °C count as those ends, and without graphite 9 of the 15 precursors didn't decompose below 650 °C. Most of the processes that grew the metal burn the ligands of Ru, Rh or Ir, and none confirms the model's growth from a chloride, or of a silicide or an aluminide. The model also missed our pass mark on published processes for Co, Cu, Ni, Pt, W and four nitrides, with no silicide or aluminide among them. They were listed beforehand, but the model was then changed after runs on closely related cycles, and a few weren't calculated. In rev-vdW-DF2 it grew the metal in 13 of 15 that did (7 if every adsorbate crowds every other, and 4 in RPBE), though two of those were only a Cu precursor's own decomposition. The count stayed at 13 until more of nitrogen's steps were added, which made it 14, but that came after these results had been seen, so the gain is no test. It grew the metal in just 2 of 12 more that had been set aside as poorer tests. It grew a conducting nitride in 2 of 10 that did, and only from 450 °C. Of 28 that gave an oxide, another nitride or nothing, it wrongly grew the conductor in 11 (4 with that crowding), and nothing in 14. With O₂ or O₃ as the only co-reactant, all 12 processes of Co, Cu, Ni and W really gave oxides, but it gave the metal in 7. It was off by a mean 122 K (23% of the absolute temperature; +89 K with its sign) in 11 lowest reported temperatures of growth, most of all on the nitrides, against 79 K for guessing their median. In 11 temperatures of decomposition, many only bounds and none on Cu or Ni, it was off by 264 K (51%; +264 K), or 135 K (26%; +84 K) with graphite, against 66 K. Those figures count as 650 °C the 2 that didn't grow below that, and the 7 that didn't decompose (1 with graphite)."], "members": [{"member": "CoSi(100)", "note": "With shared crowding, 423 K. Any metal from the precursor by itself grows at this compound face's rates, though it would soon cover the face, so such growth may be false. The precursor's carbon has no sink in the model's main runs, so any that stays shuts the face, and limits the growth by assumption. A lack of deposition by the precursor alone, or a window's upper end, is therefore no sign that it's stable. In the other limit, if its carbon can also become graphite with no barrier, which may be too easy, the precursor alone first goes on depositing at 200 °C in rev-vdW-DF2. Only bare C atoms and chains become graphite, so any other fragments can jam the face, and delay that by over 100 K.", "rev-vdW-DF2": 398.0, "r²SCAN+rVV10": 423.0, "optB88-vdW": 398.0, "RPBE": 398.0}, {"member": "CoSi₂(110)", "note": "None up to 923 K in RPBE. Perhaps lower in rev-vdW-DF2, r²SCAN+rVV10 and optB88-vdW. The precursor's carbon has no sink in the model's main runs, so any that stays shuts the face, and limits the growth by assumption. A lack of deposition by the precursor alone, or a window's upper end, is therefore no sign that it's stable. In the other limit, if its carbon can also become graphite with no barrier, which may be too easy, the precursor alone first goes on depositing at 475 °C in rev-vdW-DF2. Only bare C atoms and chains become graphite, so any other fragments can jam the face, and delay that by over 100 K.", "rev-vdW-DF2": 323.0, "r²SCAN+rVV10": 323.0, "optB88-vdW": 323.0}, {"member": "CoSi₂(111)", "note": "None up to 923 K in RPBE. Perhaps lower in rev-vdW-DF2, r²SCAN+rVV10 and optB88-vdW. Any metal from the precursor by itself grows at this compound face's rates, though it would soon cover the face, so such growth may be false. The precursor's carbon has no sink in the model's main runs, so any that stays shuts the face, and limits the growth by assumption. A lack of deposition by the precursor alone, or a window's upper end, is therefore no sign that it's stable. In the other limit, if its carbon can also become graphite with no barrier, which may be too easy, the precursor alone first goes on depositing at 250 °C in rev-vdW-DF2. Only bare C atoms and chains become graphite, so any other fragments can jam the face, and delay that by over 100 K.", "rev-vdW-DF2": 323.0, "r²SCAN+rVV10": 323.0, "optB88-vdW": 323.0}], "agreement": {"margin": 25.0, "all methods but RPBE": {"on_each_member's_sign": {"agree": 3, "disagree": 0}, "on_each_pair's_order": {"agree": 2, "disagree": 0, "too_close_to_tell": 1}}, "all methods": {"on_each_member's_sign": {"agree": 3, "disagree": 0}, "on_each_pair's_order": {"agree": 2, "disagree": 0, "too_close_to_tell": 1}}, "r²SCAN+rVV10 against rev-vdW-DF2": {"on_each_member's_sign": {"agree": 3, "disagree": 0}, "on_each_pair's_order": {"agree": 2, "disagree": 0, "too_close_to_tell": 1}, "mean_difference": 8.33, "mean_absolute_difference_as_percent_of_the_mean_size": 2.4, "mean_absolute_difference_in_changes_between_members_as_percent_of_their_mean_size": 33.3}, "optB88-vdW against rev-vdW-DF2": {"on_each_member's_sign": {"agree": 3, "disagree": 0}, "on_each_pair's_order": {"agree": 2, "disagree": 0, "too_close_to_tell": 1}, "mean_difference": 0.0, "mean_absolute_difference_as_percent_of_the_mean_size": 0.0, "mean_absolute_difference_in_changes_between_members_as_percent_of_their_mean_size": 0.0}}}, {"quantity": "the lowest temperature at which the precursor by itself goes on depositing if its carbon can also become graphite with no barrier, in K", "methods_and_checks": ["Our own mean-field simulations of thermal ALD on one face of the film, every 25 °C from 50 to 650 °C, with rate constants from plane-wave DFT: rev-vdW-DF2's structures and vibrations, and each functional's single points. Doses are 10 Pa of the precursor for 2 s and 100 Pa of each co-reactant for 10 s. optB88-vdW is close kin to rev-vdW-DF2, and RPBE has no dispersion, which can give a molecule a false barrier to landing. The model has only the film's own surface and buries free carbon only where a quantity says so, so it can miss the decomposition that ends a real window. It assumes that by-products never return, so that an uphill cycle can run, that a dose of Si or B limits itself, and that just one layer of a compound film can react in a cycle, and mixes freely. It also assumes that H and a co-reactant's own species don't crowd the precursor's, though in DFT's layers they do. Many windows rest on that, so a note gives rev-vdW-DF2's value with shared crowding where it differs. Each cycle has its own list of steps, whose choice can change a carbon-bearing precursor's growth hundreds of times, and decide whether there is any. A full layer can jam, since a step's products need their whole size in it, which can give a false lack of growth. Growth can be very sensitive to those sizes: making one residue 7% smaller cut one cycle's a hundredfold, and giving fragments that differ only in H their own sizes, in place of one, moved some onsets by over 200 K, in several functionals alike. Growth counts as the film's where it's near its composition, the precursor doesn't go on depositing with its residues, and no one foreign solid stays favoured, with over one atom a nm² of its foreign elements on the face, through all the doses (in unlimited growth, the precursor's) of the last cycle, or of most of the last ones where they swing. One usually is after some dose, so a real film may be impure. Growth doesn't count as self-limited where a longer dose of the precursor, or of a co-reactant with Al or Zn, was found to raise the deposit steeply, to several layers. All four functionals put every checked deposition from a halide, a carbonyl or RuO4 too far uphill, by about half of its enthalpy's mean size, so a lack of growth, or etching, may be false even where they agree. This model missed our pass mark against published processes (70% of each outcome right, and temperatures within 50 K, better than guessing their median and 75% in order). So did an earlier version, whose cases guided its changes. It ran at its own doses, on flat faces, and is fitted to no case, but wasn't built blind to any. Growth counted, self-limited or not, at any temperature that the paper tried, unless one foreign solid stayed favoured. The figures are rev-vdW-DF2's. Its new cases are too few for a pass. Of 6 processes that grew the metal, it grew it in 3, but all of those are just old cases with one more dose. In 6 that grew an oxide or a nitride, it grew no metal, but nothing else either. For 7 precursors, its temperatures of decomposition were a mean 219 K from the published ones (42% of the absolute temperature; +162 K with its sign), or 120 K (23%; +40 K) if their carbon can become graphite, against 85 K for guessing their median. Many of the published ones are only upper bounds, and one is disputed. On the old cases, which are no test of the changes, it grew the metal in 19 of the 24 that did (RPBE in 4, and rev-vdW-DF2 in 2 if every adsorbate crowds every other), and wrongly in 3 of the 11 that didn't. It was off by 78 K (16%; +58 K) in 18 lowest reported temperatures of growth, against 47 K for guessing, and by 267 K (50%; +255 K) in 8 of decomposition, or 126 K (24%; +37 K) with graphite, against 86 K. Temperatures outside 50 to 650 °C count as those ends, and without graphite 9 of the 15 precursors didn't decompose below 650 °C. Most of the processes that grew the metal burn the ligands of Ru, Rh or Ir, and none confirms the model's growth from a chloride, or of a silicide or an aluminide. The model also missed our pass mark on published processes for Co, Cu, Ni, Pt, W and four nitrides, with no silicide or aluminide among them. They were listed beforehand, but the model was then changed after runs on closely related cycles, and a few weren't calculated. In rev-vdW-DF2 it grew the metal in 13 of 15 that did (7 if every adsorbate crowds every other, and 4 in RPBE), though two of those were only a Cu precursor's own decomposition. The count stayed at 13 until more of nitrogen's steps were added, which made it 14, but that came after these results had been seen, so the gain is no test. It grew the metal in just 2 of 12 more that had been set aside as poorer tests. It grew a conducting nitride in 2 of 10 that did, and only from 450 °C. Of 28 that gave an oxide, another nitride or nothing, it wrongly grew the conductor in 11 (4 with that crowding), and nothing in 14. With O₂ or O₃ as the only co-reactant, all 12 processes of Co, Cu, Ni and W really gave oxides, but it gave the metal in 7. It was off by a mean 122 K (23% of the absolute temperature; +89 K with its sign) in 11 lowest reported temperatures of growth, most of all on the nitrides, against 79 K for guessing their median. In 11 temperatures of decomposition, many only bounds and none on Cu or Ni, it was off by 264 K (51%; +264 K), or 135 K (26%; +84 K) with graphite, against 66 K. Those figures count as 650 °C the 2 that didn't grow below that, and the 7 that didn't decompose (1 with graphite)."], "members": [{"member": "CoSi(100)", "note": "With shared crowding, 423 K. Any metal from the precursor by itself grows at this compound face's rates, though it would soon cover the face, so such growth may be false. The precursor's carbon has no sink in the model's main runs, so any that stays shuts the face, and limits the growth by assumption. A lack of deposition by the precursor alone, or a window's upper end, is therefore no sign that it's stable. In the other limit, if its carbon can also become graphite with no barrier, which may be too easy, the precursor alone first goes on depositing at 200 °C in rev-vdW-DF2. Only bare C atoms and chains become graphite, so any other fragments can jam the face, and delay that by over 100 K.", "rev-vdW-DF2": 473.0, "optB88-vdW": 473.0, "RPBE": 523.0}, {"member": "CoSi₂(110)", "note": "No temperature can be given in RPBE. With shared crowding, none. The precursor's carbon has no sink in the model's main runs, so any that stays shuts the face, and limits the growth by assumption. A lack of deposition by the precursor alone, or a window's upper end, is therefore no sign that it's stable. In the other limit, if its carbon can also become graphite with no barrier, which may be too easy, the precursor alone first goes on depositing at 475 °C in rev-vdW-DF2. Only bare C atoms and chains become graphite, so any other fragments can jam the face, and delay that by over 100 K.", "rev-vdW-DF2": 748.0, "r²SCAN+rVV10": 798.0, "optB88-vdW": 723.0}, {"member": "CoSi₂(111)", "note": "No temperature can be given in RPBE. With shared crowding, 548 K. Any metal from the precursor by itself grows at this compound face's rates, though it would soon cover the face, so such growth may be false. The precursor's carbon has no sink in the model's main runs, so any that stays shuts the face, and limits the growth by assumption. A lack of deposition by the precursor alone, or a window's upper end, is therefore no sign that it's stable. In the other limit, if its carbon can also become graphite with no barrier, which may be too easy, the precursor alone first goes on depositing at 250 °C in rev-vdW-DF2. Only bare C atoms and chains become graphite, so any other fragments can jam the face, and delay that by over 100 K.", "rev-vdW-DF2": 523.0, "optB88-vdW": 573.0}]}, {"quantity": "the width of the film's window of self-limited growth up to 400 °C, in K (25 for each temperature in it)", "methods_and_checks": ["Our own mean-field simulations of thermal ALD on one face of the film, every 25 °C from 50 to 650 °C, with rate constants from plane-wave DFT: rev-vdW-DF2's structures and vibrations, and each functional's single points. Doses are 10 Pa of the precursor for 2 s and 100 Pa of each co-reactant for 10 s. optB88-vdW is close kin to rev-vdW-DF2, and RPBE has no dispersion, which can give a molecule a false barrier to landing. The model has only the film's own surface and buries free carbon only where a quantity says so, so it can miss the decomposition that ends a real window. It assumes that by-products never return, so that an uphill cycle can run, that a dose of Si or B limits itself, and that just one layer of a compound film can react in a cycle, and mixes freely. It also assumes that H and a co-reactant's own species don't crowd the precursor's, though in DFT's layers they do. Many windows rest on that, so a note gives rev-vdW-DF2's value with shared crowding where it differs. Each cycle has its own list of steps, whose choice can change a carbon-bearing precursor's growth hundreds of times, and decide whether there is any. A full layer can jam, since a step's products need their whole size in it, which can give a false lack of growth. Growth can be very sensitive to those sizes: making one residue 7% smaller cut one cycle's a hundredfold, and giving fragments that differ only in H their own sizes, in place of one, moved some onsets by over 200 K, in several functionals alike. Growth counts as the film's where it's near its composition, the precursor doesn't go on depositing with its residues, and no one foreign solid stays favoured, with over one atom a nm² of its foreign elements on the face, through all the doses (in unlimited growth, the precursor's) of the last cycle, or of most of the last ones where they swing. One usually is after some dose, so a real film may be impure. Growth doesn't count as self-limited where a longer dose of the precursor, or of a co-reactant with Al or Zn, was found to raise the deposit steeply, to several layers. All four functionals put every checked deposition from a halide, a carbonyl or RuO4 too far uphill, by about half of its enthalpy's mean size, so a lack of growth, or etching, may be false even where they agree. This model missed our pass mark against published processes (70% of each outcome right, and temperatures within 50 K, better than guessing their median and 75% in order). So did an earlier version, whose cases guided its changes. It ran at its own doses, on flat faces, and is fitted to no case, but wasn't built blind to any. Growth counted, self-limited or not, at any temperature that the paper tried, unless one foreign solid stayed favoured. The figures are rev-vdW-DF2's. Its new cases are too few for a pass. Of 6 processes that grew the metal, it grew it in 3, but all of those are just old cases with one more dose. In 6 that grew an oxide or a nitride, it grew no metal, but nothing else either. For 7 precursors, its temperatures of decomposition were a mean 219 K from the published ones (42% of the absolute temperature; +162 K with its sign), or 120 K (23%; +40 K) if their carbon can become graphite, against 85 K for guessing their median. Many of the published ones are only upper bounds, and one is disputed. On the old cases, which are no test of the changes, it grew the metal in 19 of the 24 that did (RPBE in 4, and rev-vdW-DF2 in 2 if every adsorbate crowds every other), and wrongly in 3 of the 11 that didn't. It was off by 78 K (16%; +58 K) in 18 lowest reported temperatures of growth, against 47 K for guessing, and by 267 K (50%; +255 K) in 8 of decomposition, or 126 K (24%; +37 K) with graphite, against 86 K. Temperatures outside 50 to 650 °C count as those ends, and without graphite 9 of the 15 precursors didn't decompose below 650 °C. Most of the processes that grew the metal burn the ligands of Ru, Rh or Ir, and none confirms the model's growth from a chloride, or of a silicide or an aluminide. The model also missed our pass mark on published processes for Co, Cu, Ni, Pt, W and four nitrides, with no silicide or aluminide among them. They were listed beforehand, but the model was then changed after runs on closely related cycles, and a few weren't calculated. In rev-vdW-DF2 it grew the metal in 13 of 15 that did (7 if every adsorbate crowds every other, and 4 in RPBE), though two of those were only a Cu precursor's own decomposition. The count stayed at 13 until more of nitrogen's steps were added, which made it 14, but that came after these results had been seen, so the gain is no test. It grew the metal in just 2 of 12 more that had been set aside as poorer tests. It grew a conducting nitride in 2 of 10 that did, and only from 450 °C. Of 28 that gave an oxide, another nitride or nothing, it wrongly grew the conductor in 11 (4 with that crowding), and nothing in 14. With O₂ or O₃ as the only co-reactant, all 12 processes of Co, Cu, Ni and W really gave oxides, but it gave the metal in 7. It was off by a mean 122 K (23% of the absolute temperature; +89 K with its sign) in 11 lowest reported temperatures of growth, most of all on the nitrides, against 79 K for guessing their median. In 11 temperatures of decomposition, many only bounds and none on Cu or Ni, it was off by 264 K (51%; +264 K), or 135 K (26%; +84 K) with graphite, against 66 K. Those figures count as 650 °C the 2 that didn't grow below that, and the 7 that didn't decompose (1 with graphite)."], "members": [{"member": "CoSi(100)", "note": "Any metal from the precursor by itself grows at this compound face's rates, though it would soon cover the face, so such growth may be false. The precursor's carbon has no sink in the model's main runs, so any that stays shuts the face, and limits the growth by assumption. A lack of deposition by the precursor alone, or a window's upper end, is therefore no sign that it's stable. In the other limit, if its carbon can also become graphite with no barrier, which may be too easy, the precursor alone first goes on depositing at 200 °C in rev-vdW-DF2. Only bare C atoms and chains become graphite, so any other fragments can jam the face, and delay that by over 100 K. Growth counts as self-limited at 375 to 650 °C in RPBE, though it's unlimited at a lower temperature. Only thresholds tell the two apart, so it may still rise in step with the dose. In rev-vdW-DF2 at 325 to 400 °C a dose converts or removes nearly all of the main solid in the one layer within reach, so with a deeper reach it might go on.", "rev-vdW-DF2": 0.0, "r²SCAN+rVV10": 0.0, "optB88-vdW": 0.0, "RPBE": 0.0}, {"member": "CoSi₂(110)", "note": "The precursor's carbon has no sink in the model's main runs, so any that stays shuts the face, and limits the growth by assumption. A lack of deposition by the precursor alone, or a window's upper end, is therefore no sign that it's stable. In the other limit, if its carbon can also become graphite with no barrier, which may be too easy, the precursor alone first goes on depositing at 475 °C in rev-vdW-DF2. Only bare C atoms and chains become graphite, so any other fragments can jam the face, and delay that by over 100 K. At 50 °C in rev-vdW-DF2 the cycles don't settle, but swing, and their mean is given. Such swings need the model's uniform layer, and may not be real. Near or below the simulated amounts of SiCl*, DFT's layers rebuild the face or react, so their saturation is unsure, and a real face may go on reacting.", "rev-vdW-DF2": 0.0, "r²SCAN+rVV10": 0.0, "optB88-vdW": 0.0, "RPBE": 0.0}, {"member": "CoSi₂(111)", "note": "Any metal from the precursor by itself grows at this compound face's rates, though it would soon cover the face, so such growth may be false. The precursor's carbon has no sink in the model's main runs, so any that stays shuts the face, and limits the growth by assumption. A lack of deposition by the precursor alone, or a window's upper end, is therefore no sign that it's stable. In the other limit, if its carbon can also become graphite with no barrier, which may be too easy, the precursor alone first goes on depositing at 250 °C in rev-vdW-DF2. Only bare C atoms and chains become graphite, so any other fragments can jam the face, and delay that by over 100 K. In rev-vdW-DF2 at 400 °C a dose converts or removes nearly all of the main solid in the one layer within reach, so with a deeper reach it might go on. Near or below the simulated amounts of Cl*, DFT's layers rebuild the face or react, so their saturation is unsure, and a real face may go on reacting.", "rev-vdW-DF2": 0.0, "r²SCAN+rVV10": 0.0, "optB88-vdW": 0.0, "RPBE": 0.0}], "agreement": {"margin": 25.0, "all methods but RPBE": {"on_each_member's_sign": {"agree": 0, "disagree": 0, "too_close_to_tell": 3}, "on_each_pair's_order": {"agree": 0, "disagree": 0, "too_close_to_tell": 3}}, "all methods": {"on_each_member's_sign": {"agree": 0, "disagree": 0, "too_close_to_tell": 3}, "on_each_pair's_order": {"agree": 0, "disagree": 0, "too_close_to_tell": 3}}, "r²SCAN+rVV10 against rev-vdW-DF2": {"on_each_member's_sign": {"agree": 0, "disagree": 0, "too_close_to_tell": 3}, "on_each_pair's_order": {"agree": 0, "disagree": 0, "too_close_to_tell": 3}, "mean_difference": 0.0, "mean_absolute_difference_as_percent_of_the_mean_size": null, "mean_absolute_difference_in_changes_between_members_as_percent_of_their_mean_size": null}, "optB88-vdW against rev-vdW-DF2": {"on_each_member's_sign": {"agree": 0, "disagree": 0, "too_close_to_tell": 3}, "on_each_pair's_order": {"agree": 0, "disagree": 0, "too_close_to_tell": 3}, "mean_difference": 0.0, "mean_absolute_difference_as_percent_of_the_mean_size": null, "mean_absolute_difference_in_changes_between_members_as_percent_of_their_mean_size": null}, "RPBE against rev-vdW-DF2": {"on_each_member's_sign": {"agree": 0, "disagree": 0, "too_close_to_tell": 3}, "on_each_pair's_order": {"agree": 0, "disagree": 0, "too_close_to_tell": 3}, "mean_difference": 0.0, "mean_absolute_difference_as_percent_of_the_mean_size": null, "mean_absolute_difference_in_changes_between_members_as_percent_of_their_mean_size": null}}}]}